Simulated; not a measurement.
{"series": "Ti clusters on bare RuAl(110)", "what_changes": "the number of atoms", "about": "These values are gathered from the members' own records, and the series may have further members that aren't given here. A pair of members is compared in the methods that have both. The methods disagree on it if two put it in opposite orders, each by more than any stated margin, and it's otherwise too close to tell if one is within that margin. Signs are counted likewise. A percentage is null where the mean size is within the margin. Agreement between methods doesn't show that they're right.", "quantities": [{"quantity": "binding of the last atom, against a lone adatom, in eV", "methods_and_checks": ["Slab DFT in our DFT code, on the lowest flat and heaped clusters that a search with learned potentials and DFT found. Each semilocal method relaxed those, and any hybrid's or VASP's values are single points. A positive binding is a gain. One that breaks or much stretches a bond of the slab counts as reacted, and is used only where no other was found, or where most clusters react. A cluster is heaped if an atom sits on top of others, or stands over 1.2 Å above one and clearly further from the slab, so an upright one counts. Any other is called flat, and can be tilted, puckered or even three-dimensional. Either may be a saddle. This method missed our own marks against measurements. In r²SCAN+rVV10, dimers' binding on metals had a median error of 47% (0.09 eV; always guessing the measured median gives 34%), too strong in 6 of 14, with the right sign in 10 of 11 changes over 0.1 eV. Lone atoms' binding, nearly all on metals, had a median error of 26% (0.53 eV; always guessing the measured median gives 15%), too strong in 21 of 26, with the right sign in 48 of 62 changes over 0.1 eV. Whether the flat cluster of six is the lower gave the observed wetting in 50 of 59 pairs, and wrongly said 'wets' in 9 and 'does not wet' in 0, while guessing that metals alone are wetted gets 50. No nitride, silica or passivated face was among these. The search can miss a form's lowest cluster, and the slab, its mesh or a sheet's cell can be too small. A search of twice the effort from another seed, on 25 random pairs whose surface mostly stays intact, ended over 0.1 eV lower for 8 of 129 structures and as much higher for 1 (by at most 1.2 eV, or 11% of that one's binding against free atoms). It found 6 forms that the first hadn't, and missed 3. With a denser mesh (and a metal one layer thicker) or a wider sheet, the binding per atom of 12 clusters of four against free atoms moved by at most 0.09 eV (2%). Heaped less flat moved by at most 0.11 eV (10% of its mean size), but for one case whose new search missed the lowest heap, by 2.0 eV."], "members": [{"member": "2 atoms", "note": "Its own record lists doubts.", "PBEsol": -0.23, "RPBE": -0.22}, {"member": "3 atoms", "note": "Its own record lists doubts.", "PBEsol": -0.46, "RPBE": -0.46}, {"member": "4 atoms", "note": "Its own record lists doubts.", "PBEsol": -0.68, "RPBE": -0.47}, {"member": "5 atoms", "note": "Its own record lists doubts.", "PBEsol": -0.21, "RPBE": -0.09}, {"member": "6 atoms", "note": "Its own record lists doubts.", "PBEsol": -0.39, "RPBE": -0.38}]}, {"quantity": "energy per atom over the bulk metal, in eV", "methods_and_checks": ["Slab DFT in our DFT code, on the lowest flat and heaped clusters that a search with learned potentials and DFT found. Each semilocal method relaxed those, and any hybrid's or VASP's values are single points. A positive binding is a gain. One that breaks or much stretches a bond of the slab counts as reacted, and is used only where no other was found, or where most clusters react. A cluster is heaped if an atom sits on top of others, or stands over 1.2 Å above one and clearly further from the slab, so an upright one counts. Any other is called flat, and can be tilted, puckered or even three-dimensional. Either may be a saddle. This method missed our own marks against measurements. In r²SCAN+rVV10, dimers' binding on metals had a median error of 47% (0.09 eV; always guessing the measured median gives 34%), too strong in 6 of 14, with the right sign in 10 of 11 changes over 0.1 eV. Lone atoms' binding, nearly all on metals, had a median error of 26% (0.53 eV; always guessing the measured median gives 15%), too strong in 21 of 26, with the right sign in 48 of 62 changes over 0.1 eV. Whether the flat cluster of six is the lower gave the observed wetting in 50 of 59 pairs, and wrongly said 'wets' in 9 and 'does not wet' in 0, while guessing that metals alone are wetted gets 50. No nitride, silica or passivated face was among these. The search can miss a form's lowest cluster, and the slab, its mesh or a sheet's cell can be too small. A search of twice the effort from another seed, on 25 random pairs whose surface mostly stays intact, ended over 0.1 eV lower for 8 of 129 structures and as much higher for 1 (by at most 1.2 eV, or 11% of that one's binding against free atoms). It found 6 forms that the first hadn't, and missed 3. With a denser mesh (and a metal one layer thicker) or a wider sheet, the binding per atom of 12 clusters of four against free atoms moved by at most 0.09 eV (2%). Heaped less flat moved by at most 0.11 eV (10% of its mean size), but for one case whose new search missed the lowest heap, by 2.0 eV."], "members": [{"member": "2 atoms", "note": "Its own record lists doubts.", "PBEsol": -0.64, "r²SCAN+rVV10": -0.64, "RPBE": -0.44}, {"member": "3 atoms", "note": "Its own record lists doubts.", "PBEsol": -0.52, "r²SCAN+rVV10": -0.53, "RPBE": -0.33}, {"member": "4 atoms", "note": "Its own record lists doubts.", "PBEsol": -0.41, "r²SCAN+rVV10": -0.47, "RPBE": -0.27}, {"member": "5 atoms", "note": "Its own record lists doubts.", "PBEsol": -0.44, "r²SCAN+rVV10": -0.51, "RPBE": -0.31}, {"member": "6 atoms", "note": "Its own record lists doubts.", "r²SCAN+rVV10": -0.49, "RPBE": -0.28}]}, {"quantity": "heaped less flat, for the whole cluster (positive if flat is lower), in eV", "methods_and_checks": ["Slab DFT in our DFT code, on the lowest flat and heaped clusters that a search with learned potentials and DFT found. Each semilocal method relaxed those, and any hybrid's or VASP's values are single points. A positive binding is a gain. One that breaks or much stretches a bond of the slab counts as reacted, and is used only where no other was found, or where most clusters react. A cluster is heaped if an atom sits on top of others, or stands over 1.2 Å above one and clearly further from the slab, so an upright one counts. Any other is called flat, and can be tilted, puckered or even three-dimensional. Either may be a saddle. This method missed our own marks against measurements. In r²SCAN+rVV10, dimers' binding on metals had a median error of 47% (0.09 eV; always guessing the measured median gives 34%), too strong in 6 of 14, with the right sign in 10 of 11 changes over 0.1 eV. Lone atoms' binding, nearly all on metals, had a median error of 26% (0.53 eV; always guessing the measured median gives 15%), too strong in 21 of 26, with the right sign in 48 of 62 changes over 0.1 eV. Whether the flat cluster of six is the lower gave the observed wetting in 50 of 59 pairs, and wrongly said 'wets' in 9 and 'does not wet' in 0, while guessing that metals alone are wetted gets 50. No nitride, silica or passivated face was among these. The search can miss a form's lowest cluster, and the slab, its mesh or a sheet's cell can be too small. A search of twice the effort from another seed, on 25 random pairs whose surface mostly stays intact, ended over 0.1 eV lower for 8 of 129 structures and as much higher for 1 (by at most 1.2 eV, or 11% of that one's binding against free atoms). It found 6 forms that the first hadn't, and missed 3. With a denser mesh (and a metal one layer thicker) or a wider sheet, the binding per atom of 12 clusters of four against free atoms moved by at most 0.09 eV (2%). Heaped less flat moved by at most 0.11 eV (10% of its mean size), but for one case whose new search missed the lowest heap, by 2.0 eV."], "members": [{"member": "4 atoms", "note": "Its own record lists doubts.", "PBEsol": 3.23, "r²SCAN+rVV10": 3.01, "RPBE": 2.57}, {"member": "5 atoms", "note": "Its own record lists doubts.", "PBEsol": 2.96, "r²SCAN+rVV10": 3.04, "RPBE": 2.35}, {"member": "6 atoms", "note": "Its own record lists doubts.", "PBEsol": 2.43, "r²SCAN+rVV10": 2.31, "RPBE": 1.86}], "agreement": {"margin": 0.05, "all methods": {"on_each_member's_sign": {"agree": 3, "disagree": 0}, "on_each_pair's_order": {"agree": 2, "disagree": 0, "too_close_to_tell": 1}}, "r²SCAN+rVV10 against PBEsol": {"on_each_member's_sign": {"agree": 3, "disagree": 0}, "on_each_pair's_order": {"agree": 2, "disagree": 0, "too_close_to_tell": 1}, "mean_difference": -0.0867, "mean_absolute_difference_as_percent_of_the_mean_size": 4.9, "mean_absolute_difference_in_changes_between_members_as_percent_of_their_mean_size": 37.5}, "RPBE against PBEsol": {"on_each_member's_sign": {"agree": 3, "disagree": 0}, "on_each_pair's_order": {"agree": 3, "disagree": 0}, "mean_difference": -0.613, "mean_absolute_difference_as_percent_of_the_mean_size": 21.3, "mean_absolute_difference_in_changes_between_members_as_percent_of_their_mean_size": 11.3}}}]}